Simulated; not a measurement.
{"material": "P-3m1 GeSb₄Te₇(0001) on P4/nmm CaHBr(001)", "family": "junctions of semiconductors and insulators", "design": {"substrate": "CaHBr", "film": "GeSb4Te7", "fit": 1}, "method": "Our DFT code. r²SCAN+rVV10 with PAW at 480 eV and a dipole correction, on two stoichiometric slabs that meet at one interface, in vacuum. A metal's slab is about 12 Å thick, and another's about 18 to 22 Å, or less in the densest crystals. The learned potential PET-MAD, with D3, thins the strained film, relaxes each slab's far face, and searches the placings of a few stored endings. It moves a magnetic metal, and some other magnets, only as a whole, and those thin as a usual metal does. For up to three pairs of endings, DFT then relaxes up to 6 Å on each side of the interface, with the rest of the film rigid, and the same atoms of each slab alone. The values are those of the pair with the highest work of separation less the cost of its two cuts, which is the potential's less what the bare slabs gain in DFT. Band edges are the unstrained bulk crystals' in HSE06, plus spin–orbit shifts from r²SCAN in VASP where an element is as heavy as Cu (in a magnet, only with Se, Br, Te or I). They are lined up by the atoms' potentials in each slab's middle, and followed to the interface along any field there. Where a metal's carriers enter r²SCAN's own bands, they are read just behind the relaxed atoms. The crystals were relaxed once beforehand in VASP's r²SCAN+rVV10, and PET-MAD ranked their faces.", "check_against_measurements": {"summary": "The valence offsets were compared with published measurements on 103 pairs, whatever face was measured, and the conduction offsets on 40, many of them derived from measured gaps. They were 0.91 and 0.93 eV off (root mean square). Half of the valence offsets were within 0.38 eV, but 19 missed by over 1 eV, and the worst by 3.9 eV. Sorted afterwards, those with a face that is said to be made neutral by a partly filled plane, or with a warning of a field, did no better than predicting no change, and those with a gap of over 6 eV were about 1.2 eV off. The work and the dipole are unchecked. About a fifth of the library was added after this comparison: most of its magnets, ordered alloys and semimetals, every crystal of over 24 atoms, and those with Pr, Nd or a noble gas.", "properties": {"valence offset": {"bar": "missed, with a mean error in a change of 0.92 eV, against a bar of 0.35 and 1.76 for predicting no change", "least_change_taken_as_resolved": "0.95 eV"}, "conduction offset": {"bar": "missed, with a mean error in a change of 0.70 eV, against a bar of 0.35 and 1.42 for predicting no change", "least_change_taken_as_resolved": "0.95 eV"}}}, "no_result": "The band edges of bulk GeSb₄Te₇ couldn't be calculated, so no DFT was run on the interface. The electrons did not reach self-consistency.", "run_times": ["structure search with the learned potential PET-MAD and D3 (228 atoms): 271 s on 16 vCPUs (AMD EPYC).", "r²SCAN+rVV10 potentials and edges of a bulk crystal in our DFT code, 2 runs (6 to 12 atoms): 5 to 17 s each on 16 vCPUs (AMD EPYC).", "HSE06 band edges of a bulk crystal in our DFT code, 2 runs (6 to 12 atoms): 5 to 36 s each on 16 vCPUs (AMD EPYC)."]}